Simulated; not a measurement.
{"reaction": "Ni(Me-amd)2 + HI → Ni(Me-amd)I + HMe-amd", "what": "Protolysis in the gas: the I of HI takes the place of Me-amd on Ni, and that leaves with its H.", "abbreviations": {"HMe-amd": "N,N'-dimethylacetamidine, C4H10N2", "Me-amd": "N,N'-dimethylacetamidinate, C4H9N2"}, "about": "One reaction of two uncharged molecules in the gas. The first is a precursor for atomic layer or chemical vapour deposition, a fragment of one or the product of its earlier exchanges, and the other a co-reactant, etchant, by-product or radical that it may meet. Such reactions run where doses overlap, and are only analogues of those on a surface. The reaction was listed by rule, so the same pair may react faster in another way, and its molecules may never have been made. Each is taken as a monomer, though some, such as BH3 and many of Al's, dimerise. Formulas show which atoms are joined, and no multiple bonds.", "method": {"program": "PySCF 2.15.1, in Gaussian basis sets with density fitting. Elements beyond Kr have scalar-relativistic core potentials, and lighter ones no relativity.", "search": "The learned potential OrbMol-v2 searched each molecule's shapes, conformers and spins. It sought the path from random guesses with the bonds half made, and by drawing the free molecules together, and followed each saddle down on both sides. Isomers of one complex are taken to interconvert freely.", "structures": "The lowest few forms of each molecule and the lowest path's saddles were relaxed in ωB97X-D3(BJ), in def2-TZVP with def2-SVP on C and H. So were that path's intermediates, and the reactants' complex and the deepest one where the potential binds them by over 34 kJ/mol, in one whole spin. That functional also gave the harmonic vibrations (by finite differences), the dipoles, the Mayer bond orders and the Hirshfeld charges, whose free atoms are spherical, spin-restricted Hartree–Fock ones.", "energies": "Single points on those structures in def2-TZVPD, with no counterpoise correction. ωB97M-V is the main method, and each molecule has the spin that is lowest in it. Open shells are unrestricted, and so is a singlet saddle, pair's complex or molecule with a partly filled d shell, where ωB97X-D3(BJ) finds that lower. Those states were tested for stability only in that functional, from which the others start. The d⁰ molecules of Cr, Ru and Os were tested too, unless a doubt says otherwise, but are taken as open shells only where all four functionals prefer that by 8 kJ/mol or more, since exact exchange favours it. Other singlet molecules are restricted and untested. r²SCAN has no exact exchange, and usually puts barriers too low. Spin–orbit coupling is left out, but for the levels of free O, OH and halogen atoms, which are from separate first-order PBE0 runs in our DFT code.", "thermal_terms": "Ideal gases at 1 bar, of rigid rotors with unscaled harmonic vibrations, each in one conformer. The entropy of modes under about 100 cm⁻¹ is damped by Grimme's formula. All the methods share these terms.", "rates": "Transition-state theory from the free reactants over each saddle, with Eckart's tunnelling. That is in series with their meeting, as hard spheres 5 Å across, and with the products' parting, by detailed balance with such a meeting (or for a single product, with its falling apart at kT/h). They're forward rates, in the limit of high pressure, with any complex in a steady state. An error of 10 kJ/mol changes one eightfold at 300 °C. The shared entropies' error can be tenfold too, and isn't in the spread."}, "known_errors": ["Against measurements on small molecules, ωB97M-V missed three of our five marks. Its reaction enthalpies are off by 7 kJ/mol on average (8%) in 27 cases with no transition metal, which passed, and by 20 (24%) in 14 with one, which missed. Its 16 rates of abstraction are off threefold on average, which passed. Its 12 other rates are off twentyfold, and their changes between like cases by 106%, which missed. The worst are its only two of transition metals: Ti(NMe2)4 with NH3 is ten million times too slow, for no known reason, and Fe(CO)4 with H2, which changes spin, 20,000 times too fast. Its 20 activation energies are off by 7 kJ/mol (42%), which missed. In that order CCSD(T), which lacks that Ti case, is off by 6%, 16%, elevenfold, eightfold and 21%. Four more cases have no calculated rate. Nearly all the rates are of silanes and germanes, and none is of Mo, W, Ru, Rh or Ir, nor of an exchange between centres, a silylation, an addition to an oxo or a transfer of O.", "In 47 random cases with a rate, most of them small, a separate search from other random starts gave one over ten times higher in 1 (2%), by 300,000 times, and over ten times lower in 2.", "DFT refines only the potential's lowest saddle for a stage, unless that fails. "], "molecules": {"Ni(Me-amd)2": {"spin": "singlet", "other_spins_over_it_kJ_mol": {"triplet": {"ωB97M-V": 24.0, "PW6B95-D3(BJ)": 24.0, "PBE0-D3(BJ)": 18.0, "r²SCAN-D4": 35.5}}, "reacting_bonds": ["Ni–N 1.92 Å, order 0.61; summed over that group's 2 donor atoms, 1.21"], "charges_e": ["Ni +0.18"], "dipole_D": 0.03, "symmetry_number": 2}, "HI": {"spin": "singlet", "reacting_bonds": ["H–I 1.61 Å, order 0.99"], "dipole_D": 0.51, "symmetry_number": 1}, "Ni(Me-amd)I": {"spin": "triplet", "other_spins_over_it_kJ_mol": {"singlet, as one determinant that mixes spins (⟨S²⟩ is 0.64 in ωB97M-V), so the pure spin's gap can be twice this": {"ωB97M-V": 37.5, "PW6B95-D3(BJ)": 31.5, "PBE0-D3(BJ)": 35.3, "r²SCAN-D4": 32.6}}, "reacting_bonds": ["Ni–I 2.44 Å, order 1.06"], "charges_e": ["Ni +0.31"], "dipole_D": 6.88, "symmetry_number": 1}, "HMe-amd": {"spin": "singlet", "reacting_bonds": ["H–N 1.00 Å, order 0.97"], "dipole_D": 2.53, "symmetry_number": 1}}, "reaction_enthalpy_at_298_K_kJ_mol": {"ωB97M-V": -45.5, "PW6B95-D3(BJ)": -46.1, "PBE0-D3(BJ)": -54.9, "r²SCAN-D4": -36.0, "range": "18.9 kJ/mol, 41% of their mean size", "signs": "agree"}, "of_which_zero_point_kJ_mol": 14.6, "reaction_entropy_at_298_K_J_mol_K": 65.6, "ωB97M-V_reaction_free_energy_at_1_bar_kJ_mol": {"100 °C": -70.9, "200 °C": -78.6, "300 °C": -86.5, "400 °C": -94.4}, "paths": [{"whole_spin": "singlet", "tries": 120, "path": "The lowest found. A lower one may exist.", "stages": [{"no_barrier": "On the potential the free reactants can fall together into an intermediate with no barrier. ωB97X-D3(BJ) single points at 19 places on that approach, from +5 to -112 kJ/mol over those molecules in their lowest spins, show none over 4 kJ/mol, though one between two of them wouldn't show, and that functional and basis tend to bind more than ωB97M-V does."}, {"imaginary_mode_cm-1": "47i", "enthalpy_over_the_free_reactants_at_298_K_kJ_mol": {"ωB97M-V": -89.1, "PW6B95-D3(BJ)": -87.4, "PBE0-D3(BJ)": -95.6, "r²SCAN-D4": -77.9, "range": "17.7 kJ/mol, 20% of their mean size", "signs": "agree"}, "of_which_zero_point_kJ_mol": 21.5, "entropy_at_298_K_J_mol_K": -163.5, "parting": ["Ni–N 1.98 Å, order 0.44; summed over that group's 2 donor atoms, 0.69", "H–I 2.59 Å, order 0.15"], "forming": ["Ni–I 2.74 Å, order 0.45", "H–N 1.03 Å, order 0.86"], "charge_on_the_first_reactants_atoms_e": 0.35, "spin_on_them": 0.04, "structure_Å": "Ni 0.00 0.00 0.00; C -2.60 0.05 1.70; H -3.14 -0.73 1.13; H -2.13 -0.44 2.56; H -3.33 0.78 2.08; N -1.57 0.69 0.90; C -1.86 1.34 -0.22; C -3.26 1.65 -0.68; H -3.64 0.77 -1.22; H -3.28 2.51 -1.35; H -3.93 1.84 0.17; N -0.77 1.55 -0.94; C -0.85 1.86 -2.35; H -1.33 1.06 -2.93; H -1.40 2.80 -2.53; H 0.17 2.01 -2.75; C 2.46 -0.04 -1.93; H 3.49 -0.44 -2.03; H 1.85 -0.42 -2.76; H 2.49 1.06 -2.01; N 1.81 -0.40 -0.70; C 2.28 -1.13 0.23; C 3.66 -1.69 0.39; H 4.09 -1.37 1.35; H 4.33 -1.37 -0.42; H 3.61 -2.79 0.40; N 1.28 -1.42 1.20; C 1.63 -1.65 2.59; H 2.28 -2.53 2.74; H 0.71 -1.80 3.16; H 2.14 -0.76 3.00; I -1.09 -2.25 -1.12; H 0.65 -2.13 0.81"}], "lowest_complexes_found": [{"what": "the products' complex", "enthalpy_over_the_free_reactants_at_298_K_kJ_mol": {"ωB97M-V": -160.4, "PW6B95-D3(BJ)": -157.1, "PBE0-D3(BJ)": -164.8, "r²SCAN-D4": -164.6, "range": "7.7 kJ/mol, 5% of their mean size", "signs": "agree"}, "entropy_at_298_K_J_mol_K": -147.7, "parting": ["Ni–N 1.91 Å, order 0.56", "H–I 2.74 Å, order 0.07"], "forming": ["Ni–I 2.49 Å, order 0.81", "H–N 1.02 Å, order 0.94"], "charge_on_the_first_reactants_atoms_e": 0.21}]}, {"whole_spin": "triplet", "tries": 72, "path": "The lowest found. A lower one may exist.", "stages": [{"no_barrier": "On the potential the free reactants can fall together into the products' complex with no barrier. ωB97X-D3(BJ) single points at 19 places on that approach, from +17 to -201 kJ/mol over those molecules in their lowest spins, show none over 4 kJ/mol, though one between two of them wouldn't show, and that functional and basis tend to bind more than ωB97M-V does."}]}], "rates": {"whole_spin": "triplet", "no_saddle": "The methods enter only by the reaction's free energy, so their agreement says nothing of the rate's error.", "°C": [100, 200, 300, 400], "log10_rate_constant_cm3_per_molecule_and_s": {"hard spheres": [-9.6, -9.6, -9.5, -9.5]}, "ωB97M-V_log10_chance_per_collision": [0.0, 0.0, 0.0, 0.0], "ωB97M-V_limited_at_300_°C_by": "the reactants' meeting, so this is only a ceiling, and the need to line up can make the real rate far lower"}, "doubts": ["Some of these results are doubtful; see the notes after them."], "notes_on_the_results": {"doubts": ["The singlet saddle mixes spins (⟨S²⟩ is 0.66 in ωB97M-V, for 0), so one determinant describes it poorly, and nothing was projected out.", "The rate is the triplet path's, which the reactants in their lowest spins can reach only by a change of spin. That crossing wasn't calculated, and can make it far slower."]}, "run_times": ["search over shapes, conformers and spins, with the learned potential OrbMol-v2 (31 atoms): 342 s on 16 vCPUs (AMD EPYC).", "ωB97X-D3(BJ) relaxations and vibrations, and single points in four functionals, in PySCF (31 atoms): 16,177 s on 16 vCPUs (AMD EPYC).", "search over shapes, conformers and spins, with the learned potential OrbMol-v2, 3 runs (2 to 17 atoms): 7 to 113 s each on 4 vCPUs (AMD EPYC, Intel Xeon).", "ωB97X-D3(BJ) relaxations and vibrations, and single points in four functionals, in PySCF (2 atoms): 11 s on 4 vCPUs (AMD EPYC).", "ωB97X-D3(BJ) relaxations and vibrations, and single points in four functionals, in PySCF, 2 runs (16 to 17 atoms): 518 to 8,989 s each on 8 vCPUs (AMD EPYC, Intel Xeon).", "search for a reaction's path, with the learned potential OrbMol-v2, 2 runs (33 atoms): 2,285 to 4,863 s each on 16 vCPUs (AMD EPYC).", "ωB97X-D3(BJ) single points along a path, in PySCF, 2 runs (33 atoms): 6,413 to 16,531 s each on 16 vCPUs (AMD EPYC).", "ωB97X-D3(BJ) saddle search and vibrations, and single points in four functionals, in PySCF (33 atoms): 24,793 s on 16 vCPUs (AMD EPYC).", "ωB97X-D3(BJ) relaxation of a complex, its vibrations, and single points in four functionals, in PySCF, 2 runs (33 atoms): 8,504 to 21,123 s each on 16 vCPUs (AMD EPYC)."]}